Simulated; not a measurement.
{"series": "added I (1/2 for each (1×1) cell), on bare (100) faces of the class: metallic nitride", "what_changes": "the material, and with it the slab's cell and thickness", "about": "These values are gathered from the members' own records, and the series may have further members that aren't given here. A pair of members is compared in the methods that have both. The methods disagree on it if two put it in opposite orders, each by more than any stated margin, and it's otherwise too close to tell if one is within that margin. Signs are counted likewise. A percentage is null where the mean size is within the margin. Agreement between methods doesn't show that they're right.", "quantities": [{"quantity": "the mean energy of 1/2 I₂(g) → I(surface), in eV", "methods_and_checks": ["r²SCAN+rVV10, on the lowest structures that a search on learned potentials and DFT's relaxations found. A mean or a change counts from the starting surface. RPBE and rev-vdW-DF2 are single points on the r²SCAN+rVV10 structures and lattice, and of those only rev-vdW-DF2 has dispersion. The cell keeps the untreated lattice, so a modified layer can be strained. Energies have no zero-point, thermal or spin–orbit terms, and none is a barrier. These values haven't been checked against measurements."], "members": [{"member": "bare HfN(100), at 4.9 per nm²", "note": "The added atoms lie on the surface, and break none of its back bonds. Its own record lists a doubt.", "r²SCAN+rVV10": -2.79, "RPBE": -2.01, "rev-vdW-DF2": -2.42}, {"member": "bare NbN(100), at 5.2 per nm²", "note": "The added atoms lie on the surface, and break none of its back bonds.", "r²SCAN+rVV10": -1.9, "RPBE": -1.13, "rev-vdW-DF2": -1.67}, {"member": "bare TiN(100), at 5.6 per nm²", "note": "The added atoms lie on the surface, and break none of its back bonds.", "r²SCAN+rVV10": -1.83, "RPBE": -1.07, "rev-vdW-DF2": -1.58}, {"member": "bare VN(100), at 6.0 per nm²", "note": "Back bonds broken in the cell: 1. Added atoms that lie beneath a neighbour: 0. Its own record lists a doubt.", "r²SCAN+rVV10": -1.3, "RPBE": -0.41, "rev-vdW-DF2": -0.88}, {"member": "bare ZrN(100), at 4.8 per nm²", "note": "The added atoms lie on the surface, and break none of its back bonds.", "r²SCAN+rVV10": -2.51, "RPBE": -1.74, "rev-vdW-DF2": -2.17}], "agreement": {"margin": 0.03, "all methods": {"on_each_member's_sign": {"agree": 5, "disagree": 0}, "on_each_pair's_order": {"agree": 10, "disagree": 0}}, "RPBE against r²SCAN+rVV10": {"on_each_member's_sign": {"agree": 5, "disagree": 0}, "on_each_pair's_order": {"agree": 10, "disagree": 0}, "mean_difference": 0.794, "mean_absolute_difference_as_percent_of_the_mean_size": 38.4, "mean_absolute_difference_in_changes_between_members_as_percent_of_their_mean_size": 7.4}, "rev-vdW-DF2 against r²SCAN+rVV10": {"on_each_member's_sign": {"agree": 5, "disagree": 0}, "on_each_pair's_order": {"agree": 10, "disagree": 0}, "mean_difference": 0.322, "mean_absolute_difference_as_percent_of_the_mean_size": 15.6, "mean_absolute_difference_in_changes_between_members_as_percent_of_their_mean_size": 13.7}}}, {"quantity": "the change of the work function, in eV", "methods_and_checks": [{"for": ["bare HfN(100), at 4.9 per nm²", "bare NbN(100), at 5.2 per nm²", "bare TiN(100), at 5.6 per nm²", "bare ZrN(100), at 4.8 per nm²"], "about": "r²SCAN+rVV10, on the lowest structures that a search on learned potentials and DFT's relaxations found. A mean or a change counts from the starting surface. RPBE and rev-vdW-DF2 are single points on the r²SCAN+rVV10 structures and lattice, and of those only rev-vdW-DF2 has dispersion. The cell keeps the untreated lattice, so a modified layer can be strained. Energies have no zero-point, thermal or spin–orbit terms, and none is a barrier. These values haven't been checked against measurements."}, {"for": ["bare VN(100), at 6.0 per nm²"], "about": "r²SCAN+rVV10, on the lowest structures that a search on learned potentials and DFT's relaxations found. A mean or a change counts from the starting surface. RPBE and rev-vdW-DF2 are single points on the r²SCAN+rVV10 structures and lattice, and of those only rev-vdW-DF2 has dispersion. The cell keeps the untreated lattice, so a modified layer can be strained. Energies have no zero-point, thermal or spin–orbit terms, and none is a barrier. These values haven't been checked against measurements. A rebuilt layer's shift of levels depends on the structure that its search ended in, which all the methods share. In 76 such layers a second search moved it by a mean 22% (0.24 eV) in r²SCAN+rVV10, and by up to 2 eV, with a change of sign. It moved 78 plain overlayers' shifts by a mean 4%, and seven of those by 0.05 to 0.5 eV."}], "members": [{"member": "bare HfN(100), at 4.9 per nm²", "note": "Its own record lists a doubt.", "r²SCAN+rVV10": 2.59, "RPBE": 2.65, "rev-vdW-DF2": 2.31}, {"member": "bare NbN(100), at 5.2 per nm²", "r²SCAN+rVV10": 2.48, "RPBE": 2.39, "rev-vdW-DF2": 2.09}, {"member": "bare TiN(100), at 5.6 per nm²", "r²SCAN+rVV10": 2.72, "RPBE": 2.64, "rev-vdW-DF2": 2.35}, {"member": "bare VN(100), at 6.0 per nm²", "note": "Its own record lists a doubt.", "r²SCAN+rVV10": 1.93, "RPBE": 1.5, "rev-vdW-DF2": 1.22}, {"member": "bare ZrN(100), at 4.8 per nm²", "r²SCAN+rVV10": 3.04, "RPBE": 3.02, "rev-vdW-DF2": 2.68}], "agreement": {"margin": 0.03, "all methods": {"on_each_member's_sign": {"agree": 5, "disagree": 0}, "on_each_pair's_order": {"agree": 9, "disagree": 0, "too_close_to_tell": 1}}, "RPBE against r²SCAN+rVV10": {"on_each_member's_sign": {"agree": 5, "disagree": 0}, "on_each_pair's_order": {"agree": 9, "disagree": 0, "too_close_to_tell": 1}, "mean_difference": -0.112, "mean_absolute_difference_as_percent_of_the_mean_size": 5.3, "mean_absolute_difference_in_changes_between_members_as_percent_of_their_mean_size": 42.7}, "rev-vdW-DF2 against r²SCAN+rVV10": {"on_each_member's_sign": {"agree": 5, "disagree": 0}, "on_each_pair's_order": {"agree": 10, "disagree": 0}, "mean_difference": -0.422, "mean_absolute_difference_as_percent_of_the_mean_size": 16.5, "mean_absolute_difference_in_changes_between_members_as_percent_of_their_mean_size": 36.2}}}]}